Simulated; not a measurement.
{"property": "segregation of a dopant, solute or vacancy to a planar fault", "host": "Al3Sc", "host_structure": "L1₂", "fault": "antiphase boundary on (1 1 1), with a shift of 1/2[1 -1 0]", "guest": "Ni on a site of Al", "series": ["Guests on sites of Al at the antiphase boundary on (1 1 1), with a shift of 1/2[1 -1 0] in L1₂ Al3Sc"], "definition": "A segregation energy is that of the cell with the guest at a site, less that with it at the reference, 10.6 Å from the fault's middle. A negative one means that the fault binds the guest.", "method": "r²SCAN in VASP 6.6.1, with plane waves and PAW, in a fixed periodic cell of 120 sites, in which the faults lie 24 Å apart and the guest 10.0 Å from its images. The learned potential PET-MAD, which knows no charge, relaxed 15 starts, with the guest or its neighbours pushed off each site. r²SCAN relaxed every atom, from each ideal site and from a form off it, with no shake to break a start's symmetry. It took the PAW files Sc_sv, Al and Ni, and our own optimiser moved the atoms. Any Bader charges are critic2's, on VASP's grid, and any moments are within the PAW spheres. The plane waves had a cutoff of 350 eV, with Gaussian smearing of 0.2 eV, and energies are taken to zero width. It was relaxed on 3×3×1 k-points, and its energy is on 7×7×2. Each final structure was run with and without spin, on the coarser mesh, and the lower state kept. PBEsol and RPBE repeated the main sites as single points on r²SCAN's structures, at 350 and 350 eV. The structures were scaled by 0.997 for PBEsol and 1.012 for RPBE, which brings the pure host to that functional's own volume. There is no spin–orbit coupling, and no vibration or temperature. Neighbours are listed out to 3.52 Å, or to 1.22 times the nearest one's distance if that is more. The clean fault's and the perfect crystal's values are from smaller cells, with their own meshes and cutoffs.", "known_errors": "These segregation energies haven't been checked against measurements. Wider or longer cells, or denser k-meshes, moved the energies of ten substitutional solutes in nonmagnetic elemental metals by 0.005 eV (5%) on average, and at most by 0.02. Larger cells weren't tried in compounds. A search with three times the starts and no symmetry changed one of 13 cases drawn at random, none of them an interstitial, by over 0.01 eV. That was Ni in TiN, by 0.06, which can leave its site in several directions. A metal's expansion is an estimate, corrected by the finer mesh's stress and a guessed stiffness, and can differ by 0.05 Å from its relaxed structure's. Any checks and tests that are quoted were made in another program, our DFT code, on like cells. On six nonmagnetic solutes in metals, the two programs' segregation energies differed on average by 0.005 eV (6%) in r²SCAN, and 0.006 (9%) in PBEsol and RPBE.", "segregation_energy_on_the_site_nearest_the_fault's_middle_eV": {"r2SCAN": 0.26, "PBEsol": 0.277, "RPBE": 0.277}, "agreement": "The methods agree on the sign. They span 0.017, or 6% of their mean size.", "lowest_site_near_the_fault": {"height_ang": -1.1, "segregation_energy_eV": {"r2SCAN": 0.081, "PBEsol": 0.127, "RPBE": 0.111}}, "sites": [{"height_ang": -1.05, "segregation_energy_eV": {"r2SCAN": 0.26, "PBEsol": 0.277, "RPBE": 0.277}, "r2SCAN": {"without_the_guest": {"neighbours_ang": "1 Al at 2.795, 2 Al at 2.882, 1 Sc at 2.892, 2 Al at 2.897, 1 Sc at 2.900, 1 Al at 2.917, 1 Al at 2.965, 1 Sc at 2.984, 1 Al at 2.989, 1 Sc at 3.034"}, "neighbours_ang": "1 Al at 2.702, 2 Al at 2.710, 1 Al at 2.759, 2 Al at 2.817, 1 Al at 2.852, 1 Sc at 2.889, 1 Al at 2.892, 1 Sc at 2.918, 1 Sc at 2.995, 1 Sc at 3.058", "move_off_the_site_ang": 0.08, "bader_charge_e": -1.2, "segregation_on_the_coarser_mesh_eV": 0.255}}, {"height_ang": -1.1, "segregation_energy_eV": {"r2SCAN": 0.081, "PBEsol": 0.127, "RPBE": 0.111}, "r2SCAN": {"without_the_guest": {"neighbours_ang": "1 Al at 2.862, 2 Al at 2.881, 2 Sc at 2.893, 2 Al at 2.898, 2 Al at 2.917, 1 Sc at 2.929, 2 Al at 2.946"}, "neighbours_ang": "1 Al at 2.476, 2 Al at 2.526, 2 Al at 2.821, 2 Al at 2.868, 2 Sc at 2.968, 1 Sc at 3.269, 2 Al at 3.302", "move_off_the_site_ang": 0.47, "bader_charge_e": -1.4, "segregation_on_the_coarser_mesh_eV": 0.062}}, {"height_ang": -3.53, "segregation_energy_eV": {"r2SCAN": 0.235}, "r2SCAN": {"without_the_guest": {"neighbours_ang": "1 Sc at 2.831, 1 Al at 2.870, 1 Al at 2.880, 3 Sc at 2.888, 2 Al at 2.897, 1 Al at 2.904, 1 Al at 2.909, 1 Al at 2.946, 1 Al at 2.965"}, "neighbours_ang": "1 Al at 2.729, 1 Al at 2.748, 1 Al at 2.755, 1 Al at 2.778, 2 Al at 2.801, 1 Al at 2.826, 1 Sc at 2.834, 1 Al at 2.899, 1 Sc at 2.908, 1 Sc at 2.917, 1 Sc at 2.940", "move_off_the_site_ang": 0.04, "bader_charge_e": -1.1, "segregation_on_the_coarser_mesh_eV": 0.222}}, {"height_ang": -10.62, "role": "the reference", "stands_at_eV": 0.0, "r2SCAN": {"without_the_guest": {"neighbours_ang": "1 Sc at 2.883, 5 Al at 2.890, 3 Sc at 2.890, 3 Al at 2.895"}, "neighbours_ang": "3 Al at 2.765, 1 Al at 2.769, 3 Al at 2.776, 1 Al at 2.781, 1 Sc at 2.914, 2 Sc at 2.929, 1 Sc at 2.933", "move_off_the_site_ang": 0.01, "bader_charge_e": -1.1}}, {"height_ang": -10.62, "segregation_energy_eV": {"r2SCAN": 0.001}, "r2SCAN": {"without_the_guest": {"neighbours_ang": "1 Sc at 2.883, 4 Al at 2.889, 3 Sc at 2.889, 4 Al at 2.894"}, "neighbours_ang": "2 Al at 2.765, 4 Al at 2.773, 2 Al at 2.778, 2 Sc at 2.919, 2 Sc at 2.928", "move_off_the_site_ang": 0.01, "bader_charge_e": -1.1, "segregation_on_the_coarser_mesh_eV": -0.012}}], "relaxation_volume_at_the_reference_from_the_cell's_pressure_r2SCAN_ang3": -6.1, "clean_fault_r2SCAN": {"energy_mJ_per_m2": 604, "expansion_along_the_normal_ang": 0.19, "volume_for_each_site_ang3": 17.21}, "perfect_crystal_r2SCAN": {"space_group": "Pm-3m (221)", "unstrained_cell_to_which_the_indices_refer": {"a_ang": 4.086, "b_ang": 4.086, "c_ang": 4.086, "alpha": 90.0, "beta": 90.0, "gamma": 90.0}, "bulk_modulus_at_fixed_shape_and_sites_GPa": 94}, "structures_r2SCAN": {"about": "The atoms are those nearest the guest, in Å from it, with z along the fault's normal.", "cell_ang": [[8.668, -5.004, 0.0], [0.0, 10.009, 0.0], [-1.323, -0.764, 23.809]], "at_a_height_of_-1.05_ang": ["Ni 0.000 0.000 0.000", "Al 2.701 0.033 -0.063", "Al -1.365 -0.722 2.225", "Al 1.386 -0.727 2.214", "Al 1.363 -2.399 -0.003", "Al -0.022 -1.561 -2.342", "Al -2.818 0.067 -0.003", "Al 1.336 0.837 -2.376", "Sc -1.495 -2.468 -0.149", "Al -1.464 2.494 0.017", "Sc 1.390 2.561 -0.157", "Sc -1.513 0.886 -2.429", "Sc 0.013 1.774 2.491", "Al 0.023 -3.261 2.323", "Al 2.819 -1.633 -2.454", "Al -2.881 1.787 2.327", "Al 2.910 1.767 2.316", "Al -2.960 -1.625 -2.427", "Al -0.072 3.384 -2.442", "Sc 4.275 -2.449 -0.175", "Al -4.290 -0.722 2.328", "Al -0.053 -4.957 -0.025", "Sc 4.251 0.870 -2.425", "Sc 1.383 -4.126 -2.434", "Sc -2.865 -3.231 2.520", "Sc 0.046 -1.548 4.756", "Sc 2.903 -3.234 2.512", "Al 2.833 3.380 -2.441", "Sc 1.376 -0.793 -4.798", "Al -1.415 0.943 4.774"], "at_the_reference": ["Ni 0.000 0.000 0.000", "Al 1.376 0.802 -2.259", "Al 2.765 -0.002 0.002", "Al -0.010 -1.598 -2.257", "Al 1.382 -2.400 0.002", "Al -0.003 1.602 2.264", "Al -1.394 2.401 0.000", "Al -2.777 0.003 0.002", "Al -1.394 -0.805 2.268", "Sc 1.456 -0.845 2.379", "Sc 1.459 2.539 0.000", "Sc -1.474 0.847 -2.388", "Sc -1.472 -2.536 0.001", "Al 2.880 1.669 2.360", "Al 2.884 -1.669 -2.358", "Al -0.011 3.338 -2.352", "Al -0.009 -3.335 2.360", "Al -2.899 -1.666 -2.353", "Al -2.902 1.672 2.366", "Sc 1.424 -0.826 -4.690", "Sc 4.309 0.831 -2.348", "Sc 1.432 -4.154 -2.347", "Sc -1.447 4.154 2.339", "Sc -4.325 -0.830 2.339", "Al 2.870 3.335 -2.361", "Al 1.443 0.836 4.709", "Al -2.883 -3.332 2.365", "Al 0.005 -1.666 4.715", "Sc 4.329 -2.502 -0.001", "Al 2.887 -3.334 2.356"]}, "run_times": ["r²SCAN relaxation of the perfect crystal, in VASP (4 atoms): 449 s on 16 vCPUs (AMD EPYC).", "a search of a boundary's structures on the learned potential PET-MAD (40 atoms): 44 s on 16 vCPUs (AMD EPYC).", "r²SCAN relaxation of a fault, with single points of it and of the perfect crystal, in VASP (40 atoms): 6,712 s on 32 vCPUs (AMD EPYC).", "a search of a guest's sites and forms on the learned potential PET-MAD (120 atoms): 45 s on 16 vCPUs (Intel Xeon).", "r²SCAN runs of the wide cell without a guest, in VASP, 2 runs (120 atoms): 4,170 to 8,049 s each on 32 vCPUs (AMD EPYC).", "r²SCAN relaxation and single point of a guest at one site, in VASP, 10 runs (120 atoms): 5,945 to 14,293 s each on 32 vCPUs (AMD EPYC, Intel Xeon).", "PBEsol search for the perfect crystal's volume, in VASP (4 atoms): 79 s on 16 vCPUs (AMD EPYC).", "PBEsol single points on r²SCAN's structures, in VASP, 3 runs (120 atoms): 3,726 to 7,858 s each on 32 vCPUs (AMD EPYC).", "RPBE search for the perfect crystal's volume, in VASP (4 atoms): 104 s on 16 vCPUs (AMD EPYC).", "RPBE single points on r²SCAN's structures, in VASP, 3 runs (120 atoms): 3,394 to 10,003 s each on 32 vCPUs (AMD EPYC, Intel Xeon)."]}